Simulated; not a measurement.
{"material": "Fm-3m PbSe(100) on Ia-3 Sc₂O₃(100)", "family": "junctions of semiconductors and insulators", "design": {"substrate": "Sc2O3", "film": "PbSe", "fit": 1}, "method": "One abrupt interface between two stoichiometric slabs in vacuum, at 0 K, with the film strained to the substrate. Indices are on the axes of each space group's standard setting. Each crystal was relaxed beforehand in r²SCAN+rVV10 in VASP. The learned potential PET-MAD ranked its faces and endings, and with D3 chose the arrangement, and but for magnetic metals and some other magnets set the film's thinning and inner displacements and each slab's far face, which DFT holds as they are. r²SCAN+rVV10 in our DFT code (PAW, 480 eV, dipole correction) relaxed up to 6 Å on each side of the interface, and the same atoms of each slab alone, for up to three pairs of endings. The values are those of the pair with the highest work of separation less the cost of its two cuts, which is the potential's less what the bare slabs gain in DFT. Band edges are those of the unstrained bulk crystals in HSE06, plus any spin–orbit shift, lined up by the atoms' potentials in each slab's middle, and followed to the interface along any field there. The spin–orbit shifts of PbSe are HSE06's own, on that build. They're how far the whole zone's edges move, against the mean potential, when the coupling is turned on.", "check_against_measurements": {"summary": "The valence offsets were compared with published measurements on 103 pairs, whatever face was measured, and the conduction offsets on 40, many of them derived from measured gaps. They were 0.91 and 0.93 eV off (root mean square). Half of the valence offsets were within 0.38 eV, but 19 missed by over 1 eV, and the worst by 3.9 eV. Sorted afterwards, those with a face that is said to be made neutral by a partly filled plane, or with a warning of a field, did no better than predicting no change, and those with a gap of over 6 eV were about 1.2 eV off. The work and the dipole are unchecked. About a fifth of the library was added after this comparison: most of its magnets, ordered alloys and semimetals, every crystal of over 24 atoms, and those with Pr, Nd or a noble gas.", "properties": {"valence offset": {"bar": "missed, with a mean error in a change of 0.92 eV, against a bar of 0.35 and 1.76 for predicting no change", "least_change_taken_as_resolved": "0.95 eV"}, "conduction offset": {"bar": "missed, with a mean error in a change of 0.70 eV, against a bar of 0.35 and 1.42 for predicting no change", "least_change_taken_as_resolved": "0.95 eV"}}}, "known_limit": "Our DFT code often warns that a k-mesh, which is shifted off Γ, lacks the crystal's symmetry. For 107 bulk crystals with that warning, the HSE06 gaps were within 0.1 eV of VASP's. Its effect on the slabs is untested.", "warnings": ["Only those faces of Sc₂O₃ that have small cells were tried, so it may have one of lower energy.", "Nothing tests how far the two crystals would react in time, or whether this interface could be grown. Other faces, endings or oxygen contents can give very different values."], "caution": "Some of these results are doubtful; see the notes after them.", "substrate": {"formula": "Sc2O3", "space_group": "Ia-3", "lattice_lengths_A": [9.841, 9.841, 9.841], "face": "(100)", "cells_in_the_ending": 1, "outer_planes_before_relaxing": "O, Sc₂ at 1.2 Å, Sc₂ at 1.5 Å, O₇ at 2.3 Å (the cut goes through a plane of O₈, and leaves it partly filled, with O)", "on_the_relaxed_bare_face": "each element's outermost atom lies at a depth of 0.0 Å for O and 1.2 Å for Sc", "hse06_gap_eV": 5.69, "r2scan_rvv10_gap_without_spin_orbit_coupling_eV": 4.42, "spin_orbit_coupling_included": false, "bare_ionisation_energy_eV": 6.22, "bare_electron_affinity_eV": 0.53}, "film": {"formula": "PbSe", "space_group": "Fm-3m", "lattice_lengths_A": [6.145, 6.145, 6.145], "face": "(100)", "cells_in_the_ending": 1, "outer_planes_before_relaxing": "PbSe, PbSe at 3.1 Å", "on_the_relaxed_bare_face": "each element's outermost atom lies at a depth of 0.0 Å for Se and 0.1 Å for Pb", "note": "The lattice lengths are the unstrained crystal's, and the bare levels the strained film's.", "hse06_gap_eV": 0.15, "r2scan_rvv10_gap_without_spin_orbit_coupling_eV": 0.57, "spin_orbit_coupling_included": true, "bare_ionisation_energy_eV": 4.57, "bare_electron_affinity_eV": 4.42}, "fit": "5 cells of PbSe(100) on 1 of Sc₂O₃(100), with [031] along [001], in 96.9 Å² and 240 atoms; the film is strained by +1.3% and +1.3% in the plane and −0.1% along its normal", "values": {"valence_offset_eV": 3.03, "conduction_offset_eV": -2.5, "work_of_separation_J_per_m2": 1.07, "shortest_distance_across_A": 2.27, "interface_dipole_eV": 1.39, "alignment": "straddling (type I), with the lower conduction edge in PbSe and the higher valence edge in PbSe"}, "standard_errors": {}, "definitions": {"valence_offset_eV": "The film's valence edge less the substrate's.", "conduction_offset_eV": "The film's conduction edge less the substrate's.", "work_of_separation_J_per_m2": "The energy to part the interface into two relaxed slabs, with the film still strained.", "shortest_distance_across_A": "The shortest distance between an atom of the substrate and one of the film.", "interface_dipole_eV": "How far joining raises the film's levels against the substrate's, from where a common vacuum level puts them."}, "search": ["the learned potential PET-MAD, with D3's dispersion, relaxed 32 placings of 2 pairs of endings, and has a work of separation of 1.17 J/m² for this one", "Sc₂O₃ ends, before relaxing and in one cell of its face, in O, Sc₂ at 1.2 Å, Sc₂ at 1.5 Å, O₇ at 2.3 Å (the cut goes through a plane of O₈, and leaves it partly filled, with O)", "PbSe ends, before relaxing and in one cell of its face, in PbSe, PbSe at 3.1 Å"], "other_endings": ["in the same DFT with Sc₂O₃ ending in O₂, Sc₂ at 1.2 Å, Sc₂ at 1.5 Å, O₆ at 2.3 Å (the cut goes through a plane of O₈, and leaves it partly filled, with O₂), which ranks 0.26 J/m² behind: valence offset +2.93 eV, conduction offset −2.61 eV, dipole −0.40 eV and work of separation 0.70 J/m², with a bare ionisation energy of 7.90 eV for Sc₂O₃ and Pb–O nearest across (its joined cell's furthest atom, of Se, moved 1.00 Å)"], "bonding": "shortest distance across 2.27 Å (Pb–O, the film's atom first); contacts within 1.17 times their covalent radii and 0.7 Å of both atoms' shortest: Pb–O 3.1 per nm² at 2.27–2.39 Å, Se–Sc 5.2 per nm² at 2.72–2.93 Å, Pb–Sc 2.1 per nm² at 3.32–3.37 Å", "structure": {"cell_A": [[9.841, 0.0, 0.0], [0.0, 9.841, 0.0], [0.0, 0.0, 57.6]], "symbols": "O Sc Sc Sc Sc O O O O O O O O O O O Sc Sc Sc Sc Sc Sc Sc Sc O O O O O O O O O O O O Sc Sc Sc Sc Sc Sc Sc Sc O O O O O O O O O O O O Sc Sc Sc Sc Sc Sc Sc Sc O O O O O O O O O O O O Sc Sc Sc Sc Sc Sc Sc Sc O O O O O O O O O O O O Sc Sc Sc Sc Sc Sc Sc Sc O O O O O O O O O O O O Sc Sc Sc Sc Sc Sc Sc Sc O O O O O O O O O O O O Sc Sc Sc Sc Sc Sc Sc Sc O O O O O O O O O O O Sc Sc Sc Sc O Pb Se Pb Se Pb Se Pb Se Pb Se Pb Se Pb Se Pb Se Pb Se Pb Se Pb Se Pb Se Pb Se Pb Se Pb Se Pb Se Pb Se Pb Se Pb Se Pb Se Pb Se Pb Se Pb Se Pb Se Pb Se Pb Se Pb Se Pb Se Pb Se Pb Se Pb Se Pb Se Pb Se Pb Se Pb Se Pb Se Pb Se Pb Se Pb Se Pb Se", "substrate_atoms": 160, "positions_from_the_learned_potential_A": [[8.39, 6.14, 6.78], [4.57, 7.18, 7.97], [9.37, 7.32, 7.94], [2.41, 0.12, 8.3], [7.64, 4.93, 8.16], [1.34, 8.16, 8.49], [8.88, 3.5, 8.85], [6.15, 6.56, 8.76], [3.66, 1.53, 8.78], [3.5, 5.94, 8.88], [8.45, 8.69, 8.94], [6.58, 0.97, 8.98], [6.22, 3.91, 9.24], [1.18, 1.06, 9.39], [8.75, 6.11, 9.43], [3.91, 8.7, 8.99], [7.35, 7.49, 10.24], [7.42, 2.4, 9.95], [2.57, 2.32, 10.28], [2.43, 7.29, 10.17], [5.1, 0.45, 9.99], [9.69, 4.53, 10.34], [9.76, 9.53, 10.23], [5.03, 5.15, 10.18], [8.8, 1.18, 11.15], [3.89, 3.72, 11.12], [5.93, 8.7, 11.12], [1.1, 6.07, 11.09], [3.43, 1.04, 11.49], [1.53, 8.73, 11.4], [6.45, 6.02, 11.47], [8.31, 3.84, 11.54], [3.75, 6.43, 11.54], [6.11, 1.56, 11.55], [8.65, 8.36, 11.63], [1.2, 3.4, 11.45], [2.49, 4.91, 12.27], [7.33, 0.06, 12.28], [9.48, 2.44, 12.64], [0.35, 7.39, 12.63], [5.26, 7.39, 12.62], [4.62, 2.43, 12.63], [7.37, 4.92, 12.99], [2.47, 9.83, 12.97], [6.09, 3.4, 13.69], [3.75, 8.32, 13.69], [1.17, 1.52, 13.69], [8.67, 6.44, 13.69], [6.44, 8.78, 13.79], [8.32, 1.07, 13.79], [3.4, 3.85, 13.79], [1.52, 5.99, 13.79], [1.07, 8.67, 14.14], [5.99, 6.09, 14.14], [3.85, 1.17, 14.14], [8.78, 3.75, 14.14], [2.46, 2.46, 15.08], [2.46, 7.38, 15.08], [7.38, 7.38, 15.08], [7.38, 2.46, 15.08], [0.0, 5.27, 15.08], [4.92, 9.49, 15.08], [4.92, 4.57, 15.08], [0.0, 0.35, 15.08], [3.85, 6.09, 16.02], [8.78, 8.67, 16.02], [1.07, 3.75, 16.02], [5.99, 1.17, 16.02], [8.32, 5.99, 16.37], [6.44, 3.85, 16.37], [1.52, 1.07, 16.37], [3.4, 8.78, 16.37], [8.67, 1.52, 16.48], [1.17, 6.44, 16.48], [3.75, 3.4, 16.48], [6.09, 8.32, 16.48], [7.38, 0.0, 17.19], [2.46, 4.92, 17.19], [4.57, 7.38, 17.54], [5.27, 2.46, 17.54], [0.35, 2.46, 17.54], [9.49, 7.38, 17.54], [2.46, 0.0, 17.89], [7.38, 4.92, 17.89], [1.17, 8.32, 18.61], [8.67, 3.4, 18.61], [6.09, 6.44, 18.61], [3.75, 1.52, 18.61], [1.52, 3.85, 18.71], [3.4, 5.99, 18.71], [8.32, 8.78, 18.71], [6.44, 1.07, 18.71], [5.99, 3.75, 19.06], [1.07, 1.17, 19.06], [8.78, 6.09, 19.06], [3.85, 8.67, 19.06], [7.38, 7.38, 20.0], [7.38, 2.46, 20.0], [2.46, 2.46, 20.0], [2.46, 7.38, 20.0], [4.92, 0.35, 20.0], [0.0, 4.57, 20.0], [0.0, 9.49, 20.0], [4.92, 5.27, 20.0], [8.78, 1.17, 20.94], [3.85, 3.75, 20.94], [5.99, 8.67, 20.94], [1.07, 6.09, 20.94], [3.4, 1.07, 21.29], [1.52, 8.78, 21.29], [6.44, 5.99, 21.29], [8.32, 3.85, 21.29], [3.75, 6.44, 21.4], [6.09, 1.52, 21.4], [8.67, 8.32, 21.4], [1.17, 3.4, 21.4], [2.48, 4.9, 22.08], [7.37, 0.02, 22.09], [9.49, 2.46, 22.45], [0.36, 7.41, 22.43], [5.23, 7.4, 22.43], [4.57, 2.46, 22.45], [7.36, 4.92, 22.8], [2.48, 9.82, 22.8], [6.08, 3.43, 23.47], [3.74, 8.31, 23.54], [1.2, 1.51, 23.51], [8.67, 6.44, 23.63], [6.39, 8.82, 23.61], [8.32, 1.09, 23.63], [3.4, 3.82, 23.64], [1.55, 6.01, 23.54], [1.05, 8.68, 23.95], [5.97, 6.13, 23.96], [3.9, 1.15, 23.99], [8.74, 3.76, 23.98], [2.51, 2.38, 24.91], [2.46, 7.39, 24.97], [7.31, 7.53, 24.77], [7.34, 2.51, 24.88], [0.16, 5.26, 24.72], [4.81, 9.44, 25.04], [4.87, 4.65, 24.9], [0.01, 0.34, 24.86], [3.69, 5.98, 25.82], [8.65, 8.77, 25.68], [1.12, 3.73, 25.66], [5.99, 1.13, 26.02], [6.36, 3.85, 26.1], [1.42, 1.11, 26.25], [3.31, 8.8, 26.16], [8.57, 1.63, 26.39], [1.01, 6.39, 26.16], [3.67, 3.31, 26.46], [6.14, 8.25, 26.29], [7.45, 9.72, 26.87], [2.25, 5.01, 26.91], [5.32, 2.64, 27.24], [0.34, 2.51, 27.17], [0.91, 4.12, 28.21], [2.33, 6.28, 50.8], [3.33, 3.33, 50.82], [3.32, 3.33, 47.94], [2.34, 6.28, 47.93], [2.34, 6.27, 44.73], [3.32, 3.32, 44.73], [3.32, 3.32, 41.66], [2.34, 6.27, 41.66], [2.34, 6.27, 38.59], [3.32, 3.32, 38.59], [3.32, 3.32, 35.52], [2.34, 6.27, 35.52], [2.36, 6.42, 32.43], [3.3, 3.28, 32.53], [2.94, 3.3, 29.73], [2.49, 6.47, 29.45], [4.3, 0.38, 50.8], [5.3, 7.27, 50.82], [5.29, 7.26, 47.94], [4.31, 0.38, 47.93], [4.3, 0.37, 44.73], [5.29, 7.26, 44.73], [5.29, 7.26, 41.66], [4.3, 0.37, 41.66], [4.3, 0.37, 38.59], [5.29, 7.26, 38.59], [5.29, 7.26, 35.52], [4.3, 0.37, 35.52], [4.19, 0.28, 32.32], [5.31, 7.28, 32.47], [5.32, 7.38, 28.31], [4.41, 0.57, 29.12], [8.24, 8.25, 50.8], [9.23, 5.3, 50.82], [9.23, 5.3, 47.94], [8.24, 8.25, 47.93], [8.24, 8.24, 44.73], [9.22, 5.29, 44.73], [9.22, 5.29, 41.66], [8.24, 8.24, 41.66], [8.24, 8.24, 38.59], [9.22, 5.29, 38.59], [9.22, 5.29, 35.52], [8.24, 8.24, 35.52], [8.19, 8.23, 32.38], [9.24, 5.27, 32.25], [9.55, 5.74, 29.28], [7.9, 8.47, 29.24], [0.36, 2.35, 50.8], [1.36, 9.24, 50.82], [1.36, 9.23, 47.94], [0.37, 2.34, 47.93], [0.37, 2.34, 44.73], [1.35, 9.22, 44.73], [1.35, 9.22, 41.66], [0.37, 2.34, 41.66], [0.37, 2.34, 38.59], [1.35, 9.22, 38.59], [1.35, 9.22, 35.52], [0.37, 2.34, 35.52], [0.37, 2.32, 32.53], [1.36, 9.19, 32.59], [2.0, 9.24, 27.92], [0.5, 1.49, 29.72], [6.27, 4.32, 50.8], [7.27, 1.37, 50.82], [7.26, 1.36, 47.94], [6.28, 4.31, 47.93], [6.27, 4.3, 44.73], [7.26, 1.35, 44.73], [7.26, 1.35, 41.66], [6.27, 4.3, 41.66], [6.27, 4.3, 38.59], [7.26, 1.35, 38.59], [7.26, 1.35, 35.52], [6.27, 4.3, 35.52], [6.22, 4.48, 32.24], [7.22, 1.35, 32.49], [7.46, 1.54, 29.76], [6.05, 4.34, 29.33]], "relaxed_positions_A": [[8.39, 6.14, 6.78], [4.57, 7.18, 7.97], [9.37, 7.32, 7.94], [2.41, 0.12, 8.3], [7.64, 4.93, 8.16], [1.34, 8.16, 8.49], [8.88, 3.5, 8.85], [6.15, 6.56, 8.76], [3.66, 1.53, 8.78], [3.5, 5.94, 8.88], [8.45, 8.69, 8.94], [6.58, 0.97, 8.98], [6.22, 3.91, 9.24], [1.18, 1.06, 9.39], [8.75, 6.11, 9.43], [3.91, 8.7, 8.99], [7.35, 7.49, 10.24], [7.42, 2.4, 9.95], [2.57, 2.32, 10.28], [2.43, 7.29, 10.17], [5.1, 0.45, 9.99], [9.69, 4.53, 10.34], [9.76, 9.53, 10.23], [5.03, 5.15, 10.18], [8.8, 1.18, 11.15], [3.89, 3.72, 11.12], [5.93, 8.7, 11.12], [1.1, 6.07, 11.09], [3.43, 1.04, 11.49], [1.53, 8.73, 11.4], [6.45, 6.02, 11.47], [8.31, 3.84, 11.54], [3.75, 6.43, 11.54], [6.11, 1.56, 11.55], [8.65, 8.36, 11.63], [1.2, 3.4, 11.45], [2.49, 4.91, 12.27], [7.33, 0.06, 12.28], [9.48, 2.44, 12.64], [0.35, 7.39, 12.63], [5.26, 7.39, 12.62], [4.62, 2.43, 12.63], [7.37, 4.92, 12.99], [2.47, 9.83, 12.97], [6.09, 3.4, 13.69], [3.75, 8.32, 13.69], [1.17, 1.52, 13.69], [8.67, 6.44, 13.69], [6.44, 8.78, 13.79], [8.32, 1.07, 13.79], [3.4, 3.85, 13.79], [1.52, 5.99, 13.79], [1.07, 8.67, 14.14], [5.99, 6.09, 14.14], [3.85, 1.17, 14.14], [8.78, 3.75, 14.14], [2.46, 2.46, 15.08], [2.46, 7.38, 15.08], [7.38, 7.38, 15.08], [7.38, 2.46, 15.08], [0.0, 5.27, 15.08], [4.92, 9.49, 15.08], [4.92, 4.57, 15.08], [0.0, 0.35, 15.08], [3.85, 6.09, 16.02], [8.78, 8.67, 16.02], [1.07, 3.75, 16.02], [5.99, 1.17, 16.02], [8.32, 5.99, 16.37], [6.44, 3.85, 16.37], [1.52, 1.07, 16.37], [3.4, 8.78, 16.37], [8.67, 1.52, 16.48], [1.17, 6.44, 16.48], [3.75, 3.4, 16.48], [6.09, 8.32, 16.48], [7.38, 0.0, 17.19], [2.46, 4.92, 17.19], [4.57, 7.38, 17.54], [5.27, 2.46, 17.54], [0.35, 2.46, 17.54], [9.49, 7.38, 17.54], [2.46, 0.0, 17.89], [7.38, 4.92, 17.89], [1.17, 8.32, 18.61], [8.67, 3.4, 18.61], [6.09, 6.44, 18.61], [3.75, 1.52, 18.61], [1.52, 3.85, 18.71], [3.4, 5.99, 18.71], [8.32, 8.78, 18.71], [6.44, 1.07, 18.71], [5.99, 3.75, 19.06], [1.07, 1.17, 19.06], [8.78, 6.09, 19.06], [3.85, 8.67, 19.06], [7.38, 7.38, 20.0], [7.38, 2.46, 20.0], [2.46, 2.46, 20.0], [2.46, 7.38, 20.0], [4.92, 0.35, 20.0], [0.0, 4.57, 20.0], [0.0, 9.49, 20.0], [4.92, 5.27, 20.0], [8.78, 1.17, 20.94], [3.85, 3.75, 20.94], [5.99, 8.67, 20.94], [1.07, 6.09, 20.94], [3.4, 1.07, 21.29], [1.52, 8.78, 21.29], [6.44, 5.99, 21.29], [8.32, 3.85, 21.29], [3.75, 6.44, 21.4], [6.09, 1.52, 21.4], [8.67, 8.32, 21.4], [1.17, 3.4, 21.4], [2.48, 4.9, 22.09], [7.37, 0.02, 22.1], [9.49, 2.46, 22.47], [0.36, 7.41, 22.45], [5.24, 7.4, 22.45], [4.57, 2.46, 22.47], [7.36, 4.92, 22.82], [2.48, 9.82, 22.82], [6.08, 3.42, 23.47], [3.74, 8.31, 23.54], [1.19, 1.51, 23.52], [8.67, 6.44, 23.64], [6.4, 8.82, 23.62], [8.31, 1.09, 23.62], [3.39, 3.82, 23.64], [1.55, 6.01, 23.54], [1.04, 8.69, 23.95], [5.97, 6.12, 23.96], [3.9, 1.15, 23.99], [8.75, 3.76, 23.98], [2.51, 2.39, 24.93], [2.46, 7.39, 24.99], [7.31, 7.53, 24.8], [7.34, 2.5, 24.9], [0.16, 5.27, 24.74], [4.82, 9.45, 25.06], [4.87, 4.65, 24.92], [0.01, 0.35, 24.88], [3.68, 5.98, 25.81], [8.64, 8.79, 25.68], [1.13, 3.74, 25.67], [6.0, 1.13, 26.02], [6.37, 3.85, 26.1], [1.43, 1.13, 26.25], [3.3, 8.81, 26.16], [8.59, 1.63, 26.38], [1.01, 6.41, 26.17], [3.69, 3.32, 26.45], [6.13, 8.25, 26.31], [7.45, 9.72, 26.89], [2.26, 5.02, 26.93], [5.33, 2.65, 27.26], [0.35, 2.51, 27.19], [0.92, 4.13, 28.23], [2.34, 6.28, 50.81], [3.34, 3.33, 50.84], [3.33, 3.32, 47.95], [2.35, 6.28, 47.94], [2.34, 6.27, 44.74], [3.33, 3.31, 44.74], [3.33, 3.31, 41.67], [2.34, 6.27, 41.67], [2.34, 6.27, 38.61], [3.33, 3.31, 38.61], [3.33, 3.31, 35.54], [2.34, 6.27, 35.54], [2.39, 6.41, 32.48], [3.32, 3.29, 32.54], [2.97, 3.32, 29.74], [2.49, 6.48, 29.46], [4.31, 0.37, 50.81], [5.3, 7.27, 50.84], [5.3, 7.26, 47.95], [4.31, 0.37, 47.94], [4.31, 0.36, 44.74], [5.29, 7.25, 44.74], [5.29, 7.25, 41.67], [4.31, 0.36, 41.67], [4.31, 0.36, 38.61], [5.29, 7.25, 38.61], [5.29, 7.25, 35.54], [4.31, 0.36, 35.54], [4.2, 0.28, 32.39], [5.32, 7.29, 32.46], [5.33, 7.37, 28.39], [4.42, 0.58, 29.11], [8.24, 8.25, 50.81], [9.24, 5.3, 50.84], [9.24, 5.29, 47.95], [8.25, 8.24, 47.94], [8.25, 8.23, 44.74], [9.23, 5.28, 44.74], [9.23, 5.28, 41.67], [8.25, 8.23, 41.67], [8.25, 8.23, 38.61], [9.23, 5.28, 38.61], [9.23, 5.28, 35.54], [8.25, 8.23, 35.54], [8.22, 8.23, 32.45], [9.25, 5.26, 32.3], [9.55, 5.73, 29.34], [7.91, 8.46, 29.25], [0.37, 2.34, 50.81], [1.37, 9.23, 50.84], [1.36, 9.23, 47.95], [0.38, 2.34, 47.94], [0.37, 2.33, 44.74], [1.36, 9.22, 44.74], [1.36, 9.22, 41.67], [0.37, 2.33, 41.67], [0.37, 2.33, 38.61], [1.36, 9.22, 38.61], [1.36, 9.22, 35.54], [0.37, 2.33, 35.54], [0.4, 2.29, 32.56], [1.37, 9.18, 32.57], [2.01, 9.22, 27.98], [0.51, 1.47, 29.71], [6.27, 4.31, 50.81], [7.27, 1.36, 50.84], [7.27, 1.35, 47.95], [6.28, 4.31, 47.94], [6.28, 4.3, 44.74], [7.26, 1.35, 44.74], [7.26, 1.35, 41.67], [6.28, 4.3, 41.67], [6.28, 4.3, 38.61], [7.26, 1.35, 38.61], [7.26, 1.35, 35.54], [6.28, 4.3, 35.54], [6.24, 4.47, 32.31], [7.25, 1.35, 32.51], [7.47, 1.52, 29.78], [6.06, 4.35, 29.33]], "largest_force_eV_per_A": 0.029}, "notes_on_the_results": {"warnings": ["Sc₂O₃'s bare levels, and so the dipole, are those of its partly filled plane, and may be far from a real surface's. So may the line-up, where the crystals hardly bond.", "Spin–orbit coupling may close or invert PbSe's gap, so its edges may be out by a few tenths of an eV.", "The joined cell has rearranged, moving an atom of Pb in PbSe by 1.6 Å, and another search could end elsewhere.", "The comparison with measurements had no search of the whole zone, and took every spin–orbit shift from r²SCAN, so it doesn't test how the edges of PbSe are found here."]}, "run_times": ["structure search with the learned potential PET-MAD and D3 (240 atoms): 837 s on 16 vCPUs (AMD EPYC).", "r²SCAN+rVV10 potentials and edges of a bulk crystal in our DFT code, 2 runs (2 to 40 atoms): 4 to 10 s each on 16 vCPUs (AMD EPYC, Intel Xeon).", "HSE06 band edges of a bulk crystal in our DFT code (40 atoms): 41 s on 60 vCPUs (AMD EPYC).", "HSE06 band edges of a bulk crystal in our DFT code (2 atoms): 6 s on 16 vCPUs (AMD EPYC).", "r²SCAN+rVV10 relaxation of a slab in our DFT code, 5 runs (80 to 240 atoms): 117 to 1,948 s each on 16 vCPUs (AMD EPYC).", "r²SCAN+rVV10 single point of a slab in our DFT code, 5 runs (80 to 240 atoms): 39 to 425 s each on 16 vCPUs (AMD EPYC, Intel Xeon).", "HSE06 band edges of Sc₂O₃, at listed points and over the zone, in our DFT code (40 atoms): 25 s on 16 vCPUs (AMD EPYC).", "HSE06 band edges of PbSe, at listed points and over the zone, in our DFT code (2 atoms): 9 s on 16 vCPUs (Intel Xeon).", "HSE06 band edges of PbSe over the zone, without and with spin–orbit coupling, each started from r²SCAN, in our DFT code (2 atoms): 41 s on 16 vCPUs (Intel Xeon)."]}